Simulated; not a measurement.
{"series": "Pairs of a vacancy of Ga with a defect on a site of Ga in β-Ga2O3, at the charge -1", "what_changes": "the partner", "about": "These values are gathered from the members' own records, and the series may have further members that aren't given here. A pair of members is compared in the methods that have both. The methods disagree on it if two put it in opposite orders, each by more than any stated margin, and it's otherwise too close to tell if one is within that margin. Signs are counted likewise. A percentage is null where the mean size is within the margin. Agreement between methods doesn't show that they're right.", "quantities": [{"quantity": "the relaxation volume with the Fermi level tied to the valence band's edge, in Å³", "methods_and_checks": ["Plane-wave PAW DFT, from supercells' stresses, with each method on its own lattice. Against measurements, and as a share of their mean size, HSE06 missed the volumes of 12 dopants in Si, Ge, GaAs and diamond by 20% on average, the pressure shifts of 16 levels in Si, Ge, GaAs and InP by 19%, and the traceless dipoles of 6 defects in Si and diamond by 26%, with every clear sign right. Most of those levels' shifts are largely the band's own. No other host was checked, and so no oxide or nitride."], "members": [{"member": "Ca on a site of Ga", "HSE06": 12.0, "DD-r²SCAN": 10.7, "r²SCAN": 10.8}, {"member": "In on a site of Ga", "HSE06": 6.2, "DD-r²SCAN": 5.8, "r²SCAN": 5.7}], "agreement": {"margin": 0.7, "all methods": {"on_each_member's_sign": {"agree": 2, "disagree": 0}, "on_each_pair's_order": {"agree": 1, "disagree": 0}}, "DD-r²SCAN against HSE06": {"on_each_member's_sign": {"agree": 2, "disagree": 0}, "on_each_pair's_order": {"agree": 1, "disagree": 0}, "mean_difference": -0.85, "mean_absolute_difference_as_percent_of_the_mean_size": 9.3, "mean_absolute_difference_in_changes_between_members_as_percent_of_their_mean_size": 15.5}, "r²SCAN against HSE06": {"on_each_member's_sign": {"agree": 2, "disagree": 0}, "on_each_pair's_order": {"agree": 1, "disagree": 0}, "mean_difference": -0.85, "mean_absolute_difference_as_percent_of_the_mean_size": 9.3, "mean_absolute_difference_in_changes_between_members_as_percent_of_their_mean_size": 12.1}}}]}